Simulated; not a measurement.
{"series": "Selective deposition: ZrCp(NMe₂)₃ [(cyclopentadienyl)tris(dimethylamido)zirconium] on a layer of each inhibitor on amorphous HfO₂ with 6.7 OH per nm²", "what_changes": "the inhibitor", "about": "These values are gathered from the members' own records, and the series may have further members that aren't given here. A pair of members is compared in the methods that have both. The methods disagree on it if two put it in opposite orders, each by more than any stated margin, and it's otherwise too close to tell if one is within that margin. Signs are counted likewise. A percentage is null where the mean size is within the margin. Agreement between methods doesn't show that they're right.", "quantities": [{"quantity": "the whole precursor's adsorption energy on the full layer, in eV", "methods_and_checks": ["Plane-wave PAW DFT on slabs in the DFT code. Learned potentials proposed the structures, r²SCAN+rVV10 converged them, and any other method is a single point on those. Energies have no zero-point terms. Each member has the fastest of its searched reactions, by transition-state theory at 250 °C and 10 Pa, so the sort can change along the series. A product can fall back until its by-product leaves, or until a further step uses it up, which is assumed to take a second. An H atom that splits off an arriving molecule on a metal is assumed not to return. The layer is one packing in a small periodic cell, on an ideal slab, and a missing molecule repeats in every cell. A real layer has a range of gaps, and boundaries and dirt, and can spread aside to make room. A co-reactant can also change it, as by hydrolysing a silane's remaining ligands. So these numbers don't say whether a real film grows. No barrier in a layer has been checked against a measurement. Forty cases on layers were searched again, from another seed and with twice the effort. In r²SCAN+rVV10, 76 bound states moved by 0.06 eV on average (5% of the binding), and three were lower by 0.2 to 0.9 eV. 126 reactions' tops moved by 0.15 eV (13% of their mean distance from the gas's level): 12 were lower by 0.2 to 1.3 eV, and 14 higher by 0.2 to 1.0. So the fastest rate at 250 °C moved over a hundredfold on 17 of 75 faces. Both searches share their potentials and their rules for sites, and can miss the same path. These are calculated steps on ideal slabs, and no forecast of whether or where a film grows, even where the methods agree. A rule that we built on such steps called 22 of 50 published cases of selective deposition rightly (44%), where always saying “no selectivity” gets 25."], "members": [{"member": "BuSH [butanethiol]", "r²SCAN+rVV10": -0.81, "rev-vdW-DF2": -0.68, "optB88-vdW": -1.1, "HSE06-D3(BJ)": -0.83, "ωB97M-V": -1.0}, {"member": "SiMe₃(NMe₂) [(dimethylamino)trimethylsilane]", "r²SCAN+rVV10": -0.78, "rev-vdW-DF2": -0.67, "optB88-vdW": -1.09, "HSE06-D3(BJ)": -0.9, "ωB97M-V": -0.92}, {"member": "aniline", "r²SCAN+rVV10": -0.74, "rev-vdW-DF2": -0.65, "optB88-vdW": -0.95, "HSE06-D3(BJ)": -0.8, "ωB97M-V": -0.86}], "agreement": {"margin": 0.1, "all methods": {"on_each_member's_sign": {"agree": 3, "disagree": 0}, "on_each_pair's_order": {"agree": 0, "disagree": 0, "too_close_to_tell": 3}}, "rev-vdW-DF2 against r²SCAN+rVV10": {"on_each_member's_sign": {"agree": 3, "disagree": 0}, "on_each_pair's_order": {"agree": 0, "disagree": 0, "too_close_to_tell": 3}, "mean_difference": 0.11, "mean_absolute_difference_as_percent_of_the_mean_size": 14.2, "mean_absolute_difference_in_changes_between_members_as_percent_of_their_mean_size": null}, "optB88-vdW against r²SCAN+rVV10": {"on_each_member's_sign": {"agree": 3, "disagree": 0}, "on_each_pair's_order": {"agree": 0, "disagree": 0, "too_close_to_tell": 3}, "mean_difference": -0.27, "mean_absolute_difference_as_percent_of_the_mean_size": 34.8, "mean_absolute_difference_in_changes_between_members_as_percent_of_their_mean_size": null}, "HSE06-D3(BJ) against r²SCAN+rVV10": {"on_each_member's_sign": {"agree": 3, "disagree": 0}, "on_each_pair's_order": {"agree": 0, "disagree": 0, "too_close_to_tell": 3}, "mean_difference": -0.0667, "mean_absolute_difference_as_percent_of_the_mean_size": 8.6, "mean_absolute_difference_in_changes_between_members_as_percent_of_their_mean_size": null}, "ωB97M-V against r²SCAN+rVV10": {"on_each_member's_sign": {"agree": 3, "disagree": 0}, "on_each_pair's_order": {"agree": 0, "disagree": 0, "too_close_to_tell": 3}, "mean_difference": -0.15, "mean_absolute_difference_as_percent_of_the_mean_size": 19.3, "mean_absolute_difference_in_changes_between_members_as_percent_of_their_mean_size": null}}}, {"quantity": "the energy of the fastest reaction's top on the full layer, from the reactants, in eV", "methods_and_checks": ["Plane-wave PAW DFT on slabs in the DFT code. Learned potentials proposed the structures, r²SCAN+rVV10 converged them, and any other method is a single point on those. Energies have no zero-point terms. Each member has the fastest of its searched reactions, by transition-state theory at 250 °C and 10 Pa, so the sort can change along the series. A product can fall back until its by-product leaves, or until a further step uses it up, which is assumed to take a second. An H atom that splits off an arriving molecule on a metal is assumed not to return. The layer is one packing in a small periodic cell, on an ideal slab, and a missing molecule repeats in every cell. A real layer has a range of gaps, and boundaries and dirt, and can spread aside to make room. A co-reactant can also change it, as by hydrolysing a silane's remaining ligands. So these numbers don't say whether a real film grows. No barrier in a layer has been checked against a measurement. Forty cases on layers were searched again, from another seed and with twice the effort. In r²SCAN+rVV10, 76 bound states moved by 0.06 eV on average (5% of the binding), and three were lower by 0.2 to 0.9 eV. 126 reactions' tops moved by 0.15 eV (13% of their mean distance from the gas's level): 12 were lower by 0.2 to 1.3 eV, and 14 higher by 0.2 to 1.0. So the fastest rate at 250 °C moved over a hundredfold on 17 of 75 faces. Both searches share their potentials and their rules for sites, and can miss the same path. These are calculated steps on ideal slabs, and no forecast of whether or where a film grows, even where the methods agree. A rule that we built on such steps called 22 of 50 published cases of selective deposition rightly (44%), where always saying “no selectivity” gets 25."], "members": [{"member": "BuSH [butanethiol]", "note": "[C₄H₉S]* + ZrCp(NMe₂)₃ → NMe₂* + [C₄H₉S]Zr(C₅H₅)(NMe₂)₂, where the inhibitor's group is in square brackets. Its top is a constrained structure, and no saddle. Somewhere on its path other bonds changed too, or an inhibitor was pushed up.", "r²SCAN+rVV10": 0.39, "rev-vdW-DF2": 0.67, "optB88-vdW": 0.22, "HSE06-D3(BJ)": 0.5, "ωB97M-V": 0.06}, {"member": "SiMe₃(NMe₂) [(dimethylamino)trimethylsilane]", "note": "O–H* + ZrCp(NMe₂)₃ → O–Zr(C₅H₅)(NMe₂)₂* + HNMe₂. Somewhere on its path other bonds changed too, or an inhibitor was pushed up.", "r²SCAN+rVV10": 1.21, "rev-vdW-DF2": 1.38, "optB88-vdW": 0.85, "HSE06-D3(BJ)": 1.22, "ωB97M-V": 1.1}, {"member": "aniline", "note": "O–H* + ZrCp(NMe₂)₃ → O–Zr(C₅H₅)(NMe₂)₂* + HNMe₂. Its top is a constrained structure, and no saddle. Somewhere on its path other bonds changed too, or an inhibitor was pushed up.", "r²SCAN+rVV10": 1.31, "rev-vdW-DF2": 1.36, "optB88-vdW": 0.91, "HSE06-D3(BJ)": 1.48, "ωB97M-V": 1.18}], "agreement": {"margin": 0.1, "all methods": {"on_each_member's_sign": {"agree": 2, "disagree": 0, "too_close_to_tell": 1}, "on_each_pair's_order": {"agree": 2, "disagree": 0, "too_close_to_tell": 1}}, "rev-vdW-DF2 against r²SCAN+rVV10": {"on_each_member's_sign": {"agree": 3, "disagree": 0}, "on_each_pair's_order": {"agree": 2, "disagree": 0, "too_close_to_tell": 1}, "mean_difference": 0.167, "mean_absolute_difference_as_percent_of_the_mean_size": 17.2, "mean_absolute_difference_in_changes_between_members_as_percent_of_their_mean_size": 25.0}, "optB88-vdW against r²SCAN+rVV10": {"on_each_member's_sign": {"agree": 3, "disagree": 0}, "on_each_pair's_order": {"agree": 2, "disagree": 0, "too_close_to_tell": 1}, "mean_difference": -0.31, "mean_absolute_difference_as_percent_of_the_mean_size": 32.0, "mean_absolute_difference_in_changes_between_members_as_percent_of_their_mean_size": 25.0}, "HSE06-D3(BJ) against r²SCAN+rVV10": {"on_each_member's_sign": {"agree": 3, "disagree": 0}, "on_each_pair's_order": {"agree": 2, "disagree": 0, "too_close_to_tell": 1}, "mean_difference": 0.0967, "mean_absolute_difference_as_percent_of_the_mean_size": 10.0, "mean_absolute_difference_in_changes_between_members_as_percent_of_their_mean_size": 17.4}, "ωB97M-V against r²SCAN+rVV10": {"on_each_member's_sign": {"agree": 2, "disagree": 0, "too_close_to_tell": 1}, "on_each_pair's_order": {"agree": 2, "disagree": 0, "too_close_to_tell": 1}, "mean_difference": -0.19, "mean_absolute_difference_as_percent_of_the_mean_size": 19.6, "mean_absolute_difference_in_changes_between_members_as_percent_of_their_mean_size": 23.9}}}, {"quantity": "the whole precursor's adsorption energy on the layer with one molecule missing, in eV", "methods_and_checks": ["Plane-wave PAW DFT on slabs in the DFT code. Learned potentials proposed the structures, r²SCAN+rVV10 converged them, and any other method is a single point on those. Energies have no zero-point terms. Each member has the fastest of its searched reactions, by transition-state theory at 250 °C and 10 Pa, so the sort can change along the series. A product can fall back until its by-product leaves, or until a further step uses it up, which is assumed to take a second. An H atom that splits off an arriving molecule on a metal is assumed not to return. The layer is one packing in a small periodic cell, on an ideal slab, and a missing molecule repeats in every cell. A real layer has a range of gaps, and boundaries and dirt, and can spread aside to make room. A co-reactant can also change it, as by hydrolysing a silane's remaining ligands. So these numbers don't say whether a real film grows. No barrier in a layer has been checked against a measurement. Forty cases on layers were searched again, from another seed and with twice the effort. In r²SCAN+rVV10, 76 bound states moved by 0.06 eV on average (5% of the binding), and three were lower by 0.2 to 0.9 eV. 126 reactions' tops moved by 0.15 eV (13% of their mean distance from the gas's level): 12 were lower by 0.2 to 1.3 eV, and 14 higher by 0.2 to 1.0. So the fastest rate at 250 °C moved over a hundredfold on 17 of 75 faces. Both searches share their potentials and their rules for sites, and can miss the same path. These are calculated steps on ideal slabs, and no forecast of whether or where a film grows, even where the methods agree. A rule that we built on such steps called 22 of 50 published cases of selective deposition rightly (44%), where always saying “no selectivity” gets 25."], "members": [{"member": "BuSH [butanethiol]", "r²SCAN+rVV10": -1.01, "rev-vdW-DF2": -0.91, "optB88-vdW": -1.28, "HSE06-D3(BJ)": -1.07, "ωB97M-V": -1.13}, {"member": "SiMe₃(NMe₂) [(dimethylamino)trimethylsilane]", "r²SCAN+rVV10": -1.14, "rev-vdW-DF2": -0.99, "optB88-vdW": -1.44, "HSE06-D3(BJ)": -1.31, "ωB97M-V": -1.29}, {"member": "aniline", "r²SCAN+rVV10": -0.82, "rev-vdW-DF2": -0.69, "optB88-vdW": -1.03, "HSE06-D3(BJ)": -0.87, "ωB97M-V": -0.93}], "agreement": {"margin": 0.1, "all methods": {"on_each_member's_sign": {"agree": 3, "disagree": 0}, "on_each_pair's_order": {"agree": 2, "disagree": 0, "too_close_to_tell": 1}}, "rev-vdW-DF2 against r²SCAN+rVV10": {"on_each_member's_sign": {"agree": 3, "disagree": 0}, "on_each_pair's_order": {"agree": 2, "disagree": 0, "too_close_to_tell": 1}, "mean_difference": 0.127, "mean_absolute_difference_as_percent_of_the_mean_size": 12.8, "mean_absolute_difference_in_changes_between_members_as_percent_of_their_mean_size": 15.6}, "optB88-vdW against r²SCAN+rVV10": {"on_each_member's_sign": {"agree": 3, "disagree": 0}, "on_each_pair's_order": {"agree": 3, "disagree": 0}, "mean_difference": -0.26, "mean_absolute_difference_as_percent_of_the_mean_size": 26.3, "mean_absolute_difference_in_changes_between_members_as_percent_of_their_mean_size": 28.1}, "HSE06-D3(BJ) against r²SCAN+rVV10": {"on_each_member's_sign": {"agree": 3, "disagree": 0}, "on_each_pair's_order": {"agree": 3, "disagree": 0}, "mean_difference": -0.0933, "mean_absolute_difference_as_percent_of_the_mean_size": 9.4, "mean_absolute_difference_in_changes_between_members_as_percent_of_their_mean_size": 37.5}, "ωB97M-V against r²SCAN+rVV10": {"on_each_member's_sign": {"agree": 3, "disagree": 0}, "on_each_pair's_order": {"agree": 3, "disagree": 0}, "mean_difference": -0.127, "mean_absolute_difference_as_percent_of_the_mean_size": 12.8, "mean_absolute_difference_in_changes_between_members_as_percent_of_their_mean_size": 12.5}}}, {"quantity": "the energy of the fastest reaction's top on the layer with one molecule missing, from the reactants, in eV", "methods_and_checks": ["Plane-wave PAW DFT on slabs in the DFT code. Learned potentials proposed the structures, r²SCAN+rVV10 converged them, and any other method is a single point on those. Energies have no zero-point terms. Each member has the fastest of its searched reactions, by transition-state theory at 250 °C and 10 Pa, so the sort can change along the series. A product can fall back until its by-product leaves, or until a further step uses it up, which is assumed to take a second. An H atom that splits off an arriving molecule on a metal is assumed not to return. The layer is one packing in a small periodic cell, on an ideal slab, and a missing molecule repeats in every cell. A real layer has a range of gaps, and boundaries and dirt, and can spread aside to make room. A co-reactant can also change it, as by hydrolysing a silane's remaining ligands. So these numbers don't say whether a real film grows. No barrier in a layer has been checked against a measurement. Forty cases on layers were searched again, from another seed and with twice the effort. In r²SCAN+rVV10, 76 bound states moved by 0.06 eV on average (5% of the binding), and three were lower by 0.2 to 0.9 eV. 126 reactions' tops moved by 0.15 eV (13% of their mean distance from the gas's level): 12 were lower by 0.2 to 1.3 eV, and 14 higher by 0.2 to 1.0. So the fastest rate at 250 °C moved over a hundredfold on 17 of 75 faces. Both searches share their potentials and their rules for sites, and can miss the same path. These are calculated steps on ideal slabs, and no forecast of whether or where a film grows, even where the methods agree. A rule that we built on such steps called 22 of 50 published cases of selective deposition rightly (44%), where always saying “no selectivity” gets 25."], "members": [{"member": "BuSH [butanethiol]", "note": "O–H* + ZrCp(NMe₂)₃ → O–Zr(C₅H₅)(NMe₂)₂* + HNMe₂.", "r²SCAN+rVV10": -0.61, "rev-vdW-DF2": -0.43, "optB88-vdW": -0.82, "HSE06-D3(BJ)": -0.62, "ωB97M-V": -0.71}, {"member": "SiMe₃(NMe₂) [(dimethylamino)trimethylsilane]", "note": "O–H* + ZrCp(NMe₂)₃ → O–Zr(C₅H₅)(NMe₂)₂* + HNMe₂.", "r²SCAN+rVV10": -0.55, "rev-vdW-DF2": -0.19, "optB88-vdW": -0.68, "HSE06-D3(BJ)": -0.67, "ωB97M-V": -0.74}, {"member": "aniline", "note": "O–H* + ZrCp(NMe₂)₃ → O–Zr(C₅H₅)(NMe₂)₂* + HNMe₂. Somewhere on its path other bonds changed too, or an inhibitor was pushed up.", "rev-vdW-DF2": 0.36, "optB88-vdW": -0.05, "HSE06-D3(BJ)": 0.45, "ωB97M-V": 0.5}]}]}